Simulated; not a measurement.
{"formula": "Cs4CaSn3Se9", "space_group": "R3", "property": "orbital make-up of the electronic states", "method": {"name": "r²SCAN+rVV10, with Löwdin's projections of the states", "program": "our DFT code", "known_error": "In our tests on 61 crystals, our DFT code and VASP agreed within 0.05 eV on a centre and 1 point on a share nine times in ten, but another choice of orbitals often changes a share by 10 to 60% of itself, and typically moves a centre by 0.1 eV, or by 0.3 for an early metal's d and 0.7 for a metal's p."}, "notes": ["Our DFT code projects the states on free atoms' orbitals, made orthogonal by Löwdin's method, and our own script averages over energy, so counts and shares are approximate.", "A shell's centre is the mean energy of the middle 80% of its filled states, over all its element's atoms, and its marks are the means around their 10% and 90% points. Its count includes its share of the bonds, so a formally empty shell has one too.", "Energies are from the valence-band top, and states are counted down to −17 eV. A shell may have gaps between its marks, so its centre is a mean and needn't be a level. Weight in a distant band can pull a mark far out, and the centre too.", "The shares of the highest filled and the lowest empty state are means over any states that are degenerate with them. Those within 0.3 eV can differ, since a flatter band nearby can outweigh that state.", "The rest of the states lies in shells that aren't named, such as most elements' outer s, or in no orbital, as between the atoms. Most metals' empty p shells aren't projected on, so their neighbours' counts and shares take in part of that weight.", "The empty d shell of Ca is projected on for the shares, and not for the counts.", "The empty d shell of Cs isn't projected on, so the other atoms' shares take in part of that weight.", "The d shell of Ca is wide enough to take in part of the neighbours' states, so its weight in the filled states can be too high.", "These states are calculated without spin–orbit coupling, which would split Cs 5p, Se 4p and Sn 5p.", "The remaining notes are on the crystal's structure and ground state.", "The gap in r²SCAN+rVV10 is typically 20 to 30% too narrow, by our tests."], "structure": {"cell": {"a": 14.34, "c": 9.689}, "sites": [["Cs", "3a", 0, 0, 0], ["Cs", "9b", 0.0017, 0.4388, 0.3158], ["Ca", "3a", 0, 0, 0.4648], ["Sn", "9b", 0.0172, 0.5752, 0.9151], ["Se", "9b", 0.0333, 0.5956, 0.6513], ["Se", "9b", 0.0311, 0.1876, 0.2983], ["Se", "9b", 0.1694, 0.1162, 0.6784]], "relaxed_in": "r²SCAN+rVV10", "starting_structure": "a guess, made by putting other elements into another crystal's structure, and relaxing or resizing it with learned potentials"}, "values": {"filled_shells": {"Cs 5p": {"electrons_per_atom": 6.0, "centre_eV": -7.89, "lower_mark_eV": -8.2, "upper_mark_eV": -7.6}, "Sn 5s": {"electrons_per_atom": 1.2, "centre_eV": -7.59, "lower_mark_eV": -12.9, "upper_mark_eV": -5.6}, "Sn 5p": {"electrons_per_atom": 2.1, "centre_eV": null, "lower_mark_eV": null, "upper_mark_eV": -1.7}, "Se 4p": {"electrons_per_atom": 4.8, "centre_eV": -1.41, "lower_mark_eV": -4.0, "upper_mark_eV": -0.3}}, "shares_within_0.3_eV_of_the_valence_band_top_percent": {"Se 4p": 95, "Sn 5p": 1, "Ca 3d": 1, "the rest": 3}, "shares_within_0.3_eV_of_the_conduction_band_bottom_percent": {"Se 4p": 50, "Sn 5s": 31, "Ca 3d": 4, "Sn 5p": 2, "the rest": 13}, "shares_of_the_highest_filled_state_percent": {"Se 4p": 96, "Sn 5p": 1, "the rest": 3}, "shares_of_the_lowest_empty_state_percent": {"Se 4p": 40, "Sn 5s": 21, "Sn 5p": 1, "the rest": 38}}, "ground_state": {"method": "r²SCAN+rVV10", "program": "our DFT code", "energy_above_hull_meV_per_atom": 0, "magnetic_order": "none"}, "notes_on_the_results": {"notes": ["Part of Sn 5p lies far down, among the s bands, which pull its lower mark down to −12.0 eV, and can pull its centre too, which comes out at −4.63 eV, so neither is given as a value.", "The highest energy at which Cs 5p holds most of the states is −7.58 eV, and the next band begins 0.70 eV above that."]}, "run_times": {"this_property": ["Our DFT code, r²SCAN+rVV10 single point with density of states, 2 runs (17 atoms, 4×4×4 k-mesh, 8×8×8 k-mesh for the density of states): 2.2 to 2.9 min each on 16 vCPUs (Intel Xeon).", "Of these, the runs added for the analysis of the shells (methods run: r²SCAN+rVV10) used 46 vCPU-minutes.", "Of these, the runs added for the analysis of the band edges (methods run: r²SCAN+rVV10) used 36 vCPU-minutes.", "A calculation may also rest on runs that weren't added for it."]}}